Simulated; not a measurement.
{"formula": "FrAs4O6I", "space_group": "P6/mmm", "property": "effective masses", "method": {"name": "r²SCAN+rVV10 without spin–orbit coupling or phonons, as the bare bands' conductivity masses, averaged over each edge's carriers at 300 K", "program": "The DFT code and BoltzTraP2 26.3.1", "known_error": "In our tests against HSE06 with spin–orbit coupling, r²SCAN's mean masses were 8% off for the electrons of 12 semiconductors and 13% off for the holes of nine, which were mostly too light."}, "notes": ["A carrier's mass is the harmonic mean over directions.", "The distance to the next band is the least at one k-point, among the states within 0.1 eV of the edge.", "Spin–orbit coupling on its heavy atoms can change the masses markedly.", "Values are capped at 50 mₑ. A heavier mass is only rough, and the interpolation's noise can make it far too light.", "The remaining notes are on the crystal's structure and ground state.", "Nearly all the compounds of Fr from which the hull is built are copies of like elements' compounds, so a missing competing phase is likelier than usual.", "The gap in r²SCAN+rVV10 is typically 20 to 30% too narrow, by our tests."], "values": {"electron_mass_mₑ": 0.41, "electron_masses_by_direction_mₑ": {"in the ab plane": 0.32, "along c": 1.0}, "electron_density_of_states_mass_mₑ": 0.44, "effective_density_of_conduction_states_at_300_K_per_cm3": 7.3e+18, "conduction_bottom_at": "Γ", "distance_to_the_next_conduction_band_eV": 0.15, "hole_mass_mₑ": 0.98, "hole_masses_by_direction_mₑ": {"in the ab plane": 0.66, "along c": "over 50"}, "hole_density_of_states_mass_mₑ": 4.1, "effective_density_of_valence_states_at_300_K_per_cm3": 2.1e+20, "valence_top_at": "M", "distance_to_the_next_valence_band_eV": 1.06}, "structure": {"cell": {"a": 5.302, "c": 9.848}, "sites": [["Fr", "1a", 0, 0, 0], ["As", "4h", "1/3", "2/3", 0.3027], ["O", "6i", 0.5, 0, 0.2043], ["I", "1b", 0, 0, 0.5]], "relaxed_in": "r²SCAN+rVV10", "starting_structure": "a guess, made by putting other elements into another crystal's structure, with its cell estimated from like compounds, by learned potentials and a fit to DFT's volumes"}, "ground_state": {"method": "r²SCAN+rVV10", "program": "dft", "energy_above_hull_meV_per_atom": 0, "magnetic_order": "none"}, "notes_on_the_results": {"notes": ["Holes, whose edge lies at M: 0.66 mₑ in the ab plane and 4300 along c, with a harmonic mean of 0.98. Their density-of-states mass, with all bands and valleys, is 4.08 mₑ. At the edge's own wavevector, the next band lies 1.37 eV lower. Among the states within 0.1 eV of the edge, that vertical distance falls to about 1.06 eV."]}, "run_times": {"this_property": ["r²SCAN+rVV10 single point with band energies, 2 runs (12 atoms, 75 k-points): 17 s (bands at 1 k-point) and 26 s (bands at 30 k-points) on 4 vCPUs (Intel Xeon).", "r²SCAN+rVV10 single point with band energies, 4 runs (12 atoms, 75 k-points): from 14 s to 27 s (both of those: bands at 320 k-points) on 16 vCPUs, summing to 93 s.", "BoltzTraP2, band interpolation and Boltzmann transport (12 atoms, 4 bands, 275 irreducible k-points): 5 s on 4 vCPUs (AMD EPYC).", "Together these used 28 vCPU-minutes."]}}